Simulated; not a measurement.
{"material": "P6₃/mmc Hf(0001) on I-42d ZnGeAs₂(101)", "family": "metals on semiconductors and insulators", "design": {"substrate": "ZnGeAs2", "film": "Hf", "fit": 1}, "method": "One abrupt interface between two stoichiometric slabs in vacuum, at 0 K, with the film strained to the substrate. Indices are on the axes of each space group's standard setting. Each crystal was relaxed beforehand in r²SCAN+rVV10 in VASP. The learned potential PET-MAD ranked its faces and endings, and with D3 chose the arrangement, and but for magnetic metals and some other magnets set the film's thinning and inner displacements and each slab's far face, which DFT holds as they are. r²SCAN+rVV10 in our DFT code (PAW, 480 eV, dipole correction) relaxed up to 6 Å on each side of the interface, and the same atoms of each slab alone, for up to three pairs of endings. The values are those of the pair with the highest work of separation less the cost of its two cuts, which is the potential's less what the bare slabs gain in DFT. Band edges are those of the unstrained bulk crystals in HSE06, plus any spin–orbit shift from r²SCAN in VASP, lined up by the atoms' potentials in each slab's middle, and followed to the interface along any field there.", "check_against_measurements": {"summary": "The barriers were compared with published measurements on 249 pairs, whatever face was measured and with a pair's two barriers related by its measured gap, and were 0.45 eV off for electrons and 0.53 for holes (root mean square), with the largest misses on wide gaps. Their differences between two substrates under one metal beat predicting none, though for electrons only narrowly without the gaps of over 5 eV, but those between two metals on one substrate didn't: they were 0.44 eV off against 0.38, though 70% of those measured at 0.2 eV or more had the right sign. The works were compared with those of 62 pairs, mostly from liquid drops on ceramics or glass and then raised by 28% (the median by which the solid metals' calculated surface energies exceed their liquids' measured surface tensions), and were 0.76 J/m² too high on average, most of all on nitrides, SiC and diamond, and their differences were worse than predicting none (1.04 against 0.54 J/m²). The dipole is unchecked. Where two metals' barriers were calculated to differ by 0.65 eV or more, the measured difference was typically a third of that, so a ranking of metals is the calculation's, and may not hold in real contacts. The 25 electron barriers that were calculated at 0.6 eV or less, with 1.5 eV or more for holes, were 0.5 eV too low on average. About a fifth of the library was added after this comparison: most of its magnets, ordered alloys and semimetals, every crystal of over 24 atoms, and those with Pr, Nd or a noble gas. Eleven electron barriers with those metals, seven of them Cr's, were then 0.77 eV off, or 0.43 without Cr on BN, which was 2.2 eV too low. Three more were stopped unfinished.", "properties": {"electron barrier": {"bar": "missed, with an error in a change of substrate of 0.63 eV, against a bar of 0.40 and 1.31 for predicting no change", "least_change_taken_as_resolved": "0.65 eV"}, "hole barrier": {"bar": "missed, with an error in a change of substrate of 0.80 eV, against a bar of 0.40 and 1.71 for predicting no change", "least_change_taken_as_resolved": "0.8 eV"}}, "failed": {"a barrier's change between two metals on one substrate": "an error of 0.44 eV, against a bar of 0.40 and 0.38 for predicting no change", "work of separation": "an error in a change of 1.04 J/m², against a bar of 0.45 and 0.54 for predicting no change"}}, "known_limit": "Against measurements of liquid metals on crystals with a gap, this method's works of separation did worse than predicting no change. They are those of ideal, clean faces, and can be many times the measured ones, above all on diamond, SiC and nitrides. Our DFT code often warns that a k-mesh, which is shifted off Γ, lacks the crystal's symmetry. For 107 bulk crystals with that warning, the HSE06 gaps were within 0.1 eV of VASP's. Its effect on the slabs is untested.", "warnings": ["Nothing tests how far the two crystals would react in time, or whether this interface could be grown. Other faces, endings or oxygen contents can give very different values."], "caution": "Some of these results are doubtful; see the notes after them.", "substrate": {"formula": "ZnGeAs2", "space_group": "I-42d", "lattice_lengths_A": [5.655, 5.655, 11.166], "face": "(101)", "cells_in_the_ending": 2, "outer_planes_before_relaxing": "Zn, As at 0.6 Å, Zn at 1.3 Å, As₂ at 1.9 Å", "on_the_relaxed_bare_face": "each element's outermost atom lies at a depth of 0.0 Å for As, 0.5 Å for Zn and 2.1 Å for Ge", "hse06_gap_eV": 1.02, "r2scan_rvv10_gap_without_spin_orbit_coupling_eV": 0.65, "spin_orbit_coupling_included": true, "bare_ionisation_energy_eV": 4.98, "bare_electron_affinity_eV": 3.95}, "film": {"formula": "Hf", "space_group": "P6_3/mmc", "lattice_lengths_A": [3.183, 3.183, 5.022], "face": "(0001)", "cells_in_the_ending": 1, "outer_planes_before_relaxing": "Hf, Hf at 2.5 Å", "note": "The lattice lengths are the unstrained crystal's, and the bare levels the strained film's.", "bare_work_function_eV": 4.6}, "fit": "8 cells of Hf(0001) on 2 of ZnGeAs₂(101), with [1-100] along [010], in 70.8 Å² and 120 atoms; the film is strained by +2.6% and −1.7% in the plane and −0.4% along its normal", "values": {"electron_barrier_eV": 0.44, "hole_barrier_eV": 0.58, "work_of_separation_J_per_m2": 2.77, "shortest_distance_across_A": 2.61, "interface_dipole_eV": 0.2}, "standard_errors": {}, "definitions": {"electron_barrier_eV": "The substrate's conduction edge less the Fermi level.", "hole_barrier_eV": "The Fermi level less the substrate's valence edge.", "work_of_separation_J_per_m2": "The energy to part the interface into two relaxed slabs, with the film still strained.", "shortest_distance_across_A": "The shortest distance between an atom of the substrate and one of the film.", "interface_dipole_eV": "How far joining raises the film's levels against the substrate's, from where a common vacuum level puts them."}, "search": ["the learned potential PET-MAD, with D3's dispersion, relaxed 32 placings, and has a work of separation of 2.75 J/m² for this one", "ZnGeAs₂(101) is made neutral by a partly filled outer plane, and ends, before relaxing and in 2 cells of its face, in Zn, As at 0.6 Å, Zn at 1.3 Å, As₂ at 1.9 Å", "Hf ends, before relaxing and in one cell of its face, in Hf, Hf at 2.5 Å"], "other_endings": [], "bonding": "shortest distance across 2.61 Å (Hf–As, the film's atom first); contacts within 1.17 times their covalent radii and 0.7 Å of both atoms' shortest: Hf–As 19.8 per nm² at 2.61–3.36 Å, Hf–Ge 9.9 per nm² at 2.73–3.37 Å, Hf–Zn 9.9 per nm² at 2.74–3.35 Å", "structure": {"cell_A": [[5.655, 0.0, 0.0], [0.0, 12.516, 0.0], [0.0, 0.0, 50.4]], "symbols": "Zn As Zn As As Ge Ge As As Ge Ge As As Zn Zn As As Zn Zn As As Ge Ge As As Ge Ge As As Zn Zn As As Zn Zn As As Ge Ge As As Ge Ge As As Zn Zn As As Zn Zn As As Ge Ge As As Ge Ge As As Zn Zn As As Zn Zn As As Ge Ge As As Ge Ge As As Zn As Zn Hf Hf Hf Hf Hf Hf Hf Hf Hf Hf Hf Hf Hf Hf Hf Hf Hf Hf Hf Hf Hf Hf Hf Hf Hf Hf Hf Hf Hf Hf Hf Hf Hf Hf Hf Hf Hf Hf Hf Hf", "substrate_atoms": 80, "positions_from_the_learned_potential_A": [[0.07, 0.33, 7.72], [1.78, 1.78, 7.2], [0.45, 3.4, 8.43], [4.09, 11.47, 8.66], [1.59, 5.56, 8.57], [2.82, 0.98, 9.26], [0.31, 7.19, 9.77], [1.46, 9.24, 9.67], [4.26, 2.87, 9.93], [5.64, 11.01, 10.52], [2.86, 4.76, 10.51], [1.41, 0.39, 11.19], [4.17, 6.7, 11.24], [0.03, 2.29, 11.82], [2.75, 8.64, 11.74], [4.24, 10.44, 12.44], [1.43, 4.19, 12.43], [2.83, 12.32, 13.07], [0.0, 6.06, 13.07], [4.24, 1.69, 13.7], [1.41, 7.95, 13.7], [2.83, 3.57, 14.33], [0.0, 9.83, 14.33], [1.41, 11.72, 14.96], [4.24, 5.46, 14.96], [0.0, 1.08, 15.59], [2.83, 7.34, 15.59], [1.41, 2.97, 16.22], [4.24, 9.22, 16.22], [0.0, 4.85, 16.85], [2.83, 11.11, 16.85], [4.24, 0.48, 17.48], [1.42, 6.74, 17.48], [2.83, 2.36, 18.11], [0.0, 8.62, 18.11], [4.24, 4.25, 18.74], [1.41, 10.5, 18.74], [2.83, 6.13, 19.37], [0.0, 12.39, 19.37], [1.41, 1.75, 20.0], [4.24, 8.01, 20.0], [0.0, 3.64, 20.63], [2.83, 9.9, 20.63], [1.41, 5.52, 21.26], [4.24, 11.78, 21.26], [0.0, 7.41, 21.89], [2.83, 1.15, 21.89], [4.24, 3.03, 22.52], [1.42, 9.29, 22.52], [2.83, 4.92, 23.16], [0.0, 11.17, 23.16], [4.24, 6.8, 23.79], [1.41, 0.54, 23.79], [2.83, 8.68, 24.42], [0.0, 2.43, 24.42], [1.41, 4.31, 25.05], [4.24, 10.57, 25.05], [0.0, 6.19, 25.68], [2.83, 12.45, 25.68], [1.41, 8.08, 26.31], [4.24, 1.82, 26.31], [0.06, 10.0, 26.94], [2.85, 3.68, 26.86], [4.13, 5.62, 27.47], [1.44, 11.92, 27.59], [2.85, 7.57, 28.21], [5.57, 1.22, 28.3], [4.28, 9.48, 28.91], [1.46, 3.03, 28.73], [3.03, 11.52, 29.42], [5.62, 4.87, 29.17], [1.43, 6.6, 29.93], [4.29, 0.87, 30.53], [5.07, 9.28, 31.22], [1.96, 2.04, 30.95], [1.33, 11.38, 31.12], [5.0, 4.07, 31.41], [2.44, 4.66, 31.12], [4.05, 6.89, 31.34], [2.24, 8.92, 31.18], [0.9, 6.82, 43.2], [5.56, 5.25, 40.79], [0.93, 6.82, 38.23], [0.01, 5.27, 35.72], [0.98, 6.77, 32.63], [0.9, 9.95, 43.2], [5.56, 8.38, 40.79], [0.93, 9.95, 38.23], [5.61, 8.33, 35.75], [0.94, 9.89, 33.37], [3.72, 8.38, 43.2], [2.74, 6.82, 40.79], [3.76, 8.39, 38.23], [2.68, 6.83, 35.78], [3.7, 8.41, 33.48], [0.9, 0.56, 43.2], [5.56, 11.51, 40.79], [0.93, 0.56, 38.23], [5.48, 11.52, 35.63], [0.79, 0.57, 33.08], [3.72, 11.51, 43.2], [2.74, 9.95, 40.79], [3.76, 11.52, 38.23], [2.76, 10.03, 35.78], [3.65, 11.45, 32.97], [0.9, 3.69, 43.2], [5.56, 2.12, 40.79], [0.93, 3.69, 38.23], [5.53, 2.12, 35.66], [1.07, 3.65, 33.32], [3.72, 2.12, 43.2], [2.74, 0.56, 40.79], [3.76, 2.13, 38.23], [2.69, 0.56, 35.53], [3.78, 2.17, 33.06], [3.72, 5.25, 43.2], [2.74, 3.69, 40.79], [3.76, 5.26, 38.23], [2.78, 3.62, 35.78], [3.75, 5.29, 33.49]], "relaxed_positions_A": [[0.07, 0.33, 7.72], [1.78, 1.78, 7.2], [0.45, 3.4, 8.43], [4.09, 11.47, 8.66], [1.59, 5.56, 8.57], [2.82, 0.98, 9.26], [0.31, 7.19, 9.77], [1.46, 9.24, 9.67], [4.26, 2.87, 9.93], [5.64, 11.01, 10.52], [2.86, 4.76, 10.51], [1.41, 0.39, 11.19], [4.17, 6.7, 11.24], [0.03, 2.29, 11.82], [2.75, 8.64, 11.74], [4.24, 10.44, 12.44], [1.43, 4.19, 12.43], [2.83, 12.32, 13.07], [0.0, 6.06, 13.07], [4.24, 1.69, 13.7], [1.41, 7.95, 13.7], [2.83, 3.57, 14.33], [0.0, 9.83, 14.33], [1.41, 11.72, 14.96], [4.24, 5.46, 14.96], [0.0, 1.08, 15.59], [2.83, 7.34, 15.59], [1.41, 2.97, 16.22], [4.24, 9.22, 16.22], [0.0, 4.85, 16.85], [2.83, 11.11, 16.85], [4.24, 0.48, 17.48], [1.42, 6.74, 17.48], [2.83, 2.36, 18.11], [0.0, 8.62, 18.11], [4.24, 4.25, 18.74], [1.41, 10.5, 18.74], [2.83, 6.13, 19.37], [0.0, 12.39, 19.37], [1.41, 1.75, 20.0], [4.24, 8.01, 20.0], [0.0, 3.64, 20.63], [2.83, 9.9, 20.63], [1.41, 5.52, 21.26], [4.24, 11.78, 21.26], [0.0, 7.41, 21.89], [2.83, 1.15, 21.89], [4.24, 3.03, 22.52], [1.42, 9.29, 22.52], [2.83, 4.92, 23.16], [0.0, 11.17, 23.16], [4.24, 6.8, 23.79], [1.41, 0.54, 23.79], [2.83, 8.68, 24.42], [0.0, 2.43, 24.42], [1.41, 4.31, 25.05], [4.24, 10.57, 25.05], [0.0, 6.19, 25.68], [2.83, 12.45, 25.68], [1.41, 8.08, 26.31], [4.24, 1.82, 26.31], [0.07, 10.0, 26.94], [2.85, 3.68, 26.87], [4.14, 5.62, 27.48], [1.45, 11.92, 27.6], [2.87, 7.57, 28.22], [5.57, 1.22, 28.27], [4.3, 9.48, 28.9], [1.46, 2.99, 28.74], [3.05, 11.52, 29.43], [5.65, 4.86, 29.19], [1.45, 6.6, 29.96], [4.28, 0.93, 30.52], [5.04, 9.3, 31.22], [1.95, 2.05, 30.98], [1.32, 11.34, 31.12], [5.07, 4.03, 31.43], [2.5, 4.67, 31.17], [4.11, 6.87, 31.35], [2.19, 8.88, 31.16], [0.89, 6.84, 43.18], [5.56, 5.28, 40.77], [0.92, 6.84, 38.21], [0.05, 5.29, 35.74], [1.03, 6.76, 32.7], [0.89, 9.97, 43.18], [5.56, 8.4, 40.77], [0.92, 9.97, 38.21], [5.6, 8.34, 35.75], [0.94, 9.86, 33.39], [3.72, 8.4, 43.18], [2.73, 6.84, 40.77], [3.75, 8.41, 38.21], [2.64, 6.89, 35.76], [3.71, 8.45, 33.46], [0.89, 0.58, 43.18], [5.56, 11.53, 40.77], [0.92, 0.59, 38.21], [5.45, 11.57, 35.57], [0.72, 0.57, 33.01], [3.72, 11.53, 43.18], [2.73, 9.97, 40.77], [3.75, 11.54, 38.21], [2.77, 10.08, 35.76], [3.6, 11.47, 32.99], [0.89, 3.71, 43.18], [5.56, 2.15, 40.77], [0.92, 3.71, 38.21], [5.53, 2.15, 35.62], [1.14, 3.7, 33.36], [3.72, 2.14, 43.18], [2.73, 0.58, 40.77], [3.75, 2.15, 38.21], [2.65, 0.59, 35.47], [3.78, 2.24, 33.08], [3.72, 5.27, 43.18], [2.73, 3.71, 40.77], [3.75, 5.28, 38.21], [2.79, 3.62, 35.81], [3.81, 5.32, 33.54]], "largest_force_eV_per_A": 0.02}, "notes_on_the_results": {"warnings": ["ZnGeAs₂'s bare levels, and so the dipole, are those of its partly filled plane, and may be far from a real surface's. So may the line-up, where the crystals hardly bond.", "The joined cell has rearranged, moving an atom of Zn in ZnGeAs₂ by 2.5 Å, and another search could end elsewhere."]}, "run_times": ["structure search with the learned potential PET-MAD and D3 (120 atoms): 214 s on 16 vCPUs (AMD EPYC).", "r²SCAN+rVV10 potentials and edges of a bulk crystal in our DFT code (8 atoms): 7 s on 16 vCPUs (Intel Xeon).", "HSE06 band edges of a bulk crystal in our DFT code (8 atoms): 28 s on 16 vCPUs (Intel Xeon).", "r²SCAN+rVV10 relaxation of a slab in our DFT code, 3 runs (40 to 120 atoms): 245 to 1,059 s each on 16 vCPUs (Intel Xeon).", "r²SCAN+rVV10 single point of a slab in our DFT code (120 atoms): 431 s on 60 vCPUs (Intel Xeon).", "r²SCAN+rVV10 single point of a slab in our DFT code, 2 runs (40 to 80 atoms): 152 to 163 s each on 16 vCPUs (AMD EPYC, Intel Xeon)."]}